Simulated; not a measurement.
{"formula": "Y2O(CN2)2", "space_group": "C2/c", "property": "effective masses", "method": {"name": "r²SCAN without spin–orbit coupling or phonons, as the bare bands' conductivity masses, averaged over each edge's carriers at 300 K", "program": "The DFT code and BoltzTraP2 26.3.1", "known_error": "In our tests against HSE06 with spin–orbit coupling, r²SCAN's mean masses were 8% off for the electrons of 12 semiconductors and 13% off for the holes of nine, which were mostly too light."}, "notes": ["A carrier's mass is the harmonic mean over directions.", "The distance to the next band is the least at one k-point, among the states within 0.1 eV of the edge.", "Coordinates of k are in the reciprocal axes of the conventional cell.", "The remaining notes are on the crystal's structure and ground state.", "The gap in r²SCAN is typically 20 to 30% too narrow, by our tests."], "values": {"electron_mass_mₑ": 1.6, "electron_masses_by_direction_mₑ": {"at 6° from c": 0.8, "at 6° from the normal to the bc plane": 2.2, "along b": 4.7}, "electron_density_of_states_mass_mₑ": 5.7, "effective_density_of_conduction_states_at_300_K_per_cm3": 3.4e+20, "conduction_bottom_at": "near k = (0.27, 0, −0.33)", "distance_to_the_next_conduction_band_eV": 0.31, "hole_mass_mₑ": 1.9, "hole_masses_by_direction_mₑ": {"at 6° from the normal to the bc plane": 1.2, "at 6° from c": 1.7, "along b": 6.2}, "hole_density_of_states_mass_mₑ": 3.6, "effective_density_of_valence_states_at_300_K_per_cm3": 1.7e+20, "valence_top_at": "near k = (1.05, 0.01, −0.41)", "distance_to_the_next_valence_band_eV": 0.0}, "structure": {"cell": {"a": 12.813, "b": 5.879, "c": 5.833, "beta": 104.06}, "sites": [["Y", "8f", 0.0994, 0.2126, 0.0754], ["C", "8f", 0.1537, 0.2782, 0.6091], ["O", "4e", 0, 0.9694, 0.25], ["N", "8f", 0.0927, 0.3904, 0.4553], ["N", "8f", 0.2096, 0.1583, 0.7619]], "relaxed_in": "r²SCAN", "starting_structure": "a guess, made by putting other elements into another crystal's structure, and relaxing or resizing it with learned potentials"}, "ground_state": {"method": "r²SCAN", "program": "dft", "energy_above_hull_meV_per_atom": 46, "magnetic_order": "none"}, "run_times": {"this_property": ["r²SCAN single point with band energies, 5 runs (18 atoms, 48 k-points): from 8 s (bands at 72 k-points) to 24 s (bands at 320 k-points) on 16 vCPUs (AMD EPYC), summing to 84 s.", "r²SCAN single point with band energies, 2 runs (18 atoms, 48 k-points): 7 s (bands at 2 k-points) and 9 s (bands at 12 k-points) on 4 vCPUs (AMD EPYC).", "BoltzTraP2, band interpolation and Boltzmann transport (18 atoms, 4 bands, 593 irreducible k-points): 23 s on 4 vCPUs (AMD EPYC).", "Together these used 25 vCPU-minutes."]}}